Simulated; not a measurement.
{"title": "Diffusion of Pd through Ti₃SiC₂, as an interstitial", "series": ["Guests in Ti₃SiC₂, between the sites", "Pd in conducting carbides, between the sites"], "method": "Plane-wave PAW DFT in our DFT code, in a neutral periodic cell of the ideal crystal, of fixed size, at 0 K, with no zero-point energy or spin–orbit coupling. The learned potential PET-OMat-S 1.0 proposed starting structures, and gives none of the values. r²SCAN relaxed them with quicker settings: a 2×2×2 k-mesh, a smearing of 0.2 eV, coarser grids, larger cores for a host's late metals, and plane waves that fade out around 390 eV. r²SCAN's energies are single points at those structures, on a 6×6×4 mesh (interpolated from a coarser one) with that cutoff at 390 eV and a search for lower electronic and magnetic states, and are extrapolated from a smearing of 0.1 eV to none. PBEsol, RPBE and optB86b-vdW gave single points on the coarse mesh, with spin only where r²SCAN has moments and with those structures stretched to each one's own lattice, and take r²SCAN's correction for the mesh.", "search": "The potential found 19 forms and tried 58 paths between them. r²SCAN then made 13 relaxations, screened the saddles that could matter by single points, and made 6 climbing-image elastic bands, from bent starts. No saddle's vibrations were calculated. The search lets the guest push out a host atom that stays near, but adds no other defect to the ideal crystal. This is diffusion through the perfect lattice, while in a real film grain boundaries are often much faster.", "definitions": "The migration barrier is the highest saddle of the lowest path found on which the guest can travel without end, over the defect's lowest form. The highest saddle over the guest's own element is the solution energy plus the barrier. The guest comes from face-centred cubic Pd. The host's formation energy takes its carbon from diamond. A relaxation volume is by how much the defect would swell the crystal at a fixed shape (which the bulk modulus also assumes), and directions are on the conventional cell's three axes.", "known_errors": "Interstitials' barriers in compounds haven't been checked against measurements. In tests, a final mesh 1.6 times as dense moved 9 barriers by 0.01 eV on average (0.4% of their size, and 0.03 eV at most), and 21 vacancies' formation energies by 0.03 eV on average (1.4% of their size, and 0.13 eV at most). Cells of twice the size moved 14 barriers by 0.09 eV on average (3.0% of their size, and 0.39 eV at most), and 12 vacancies' formation energies by 0.07 eV on average (2.3% of their size, and 0.29 eV at most). VASP in our DFT code's place moved 7 barriers by 0.01 eV on average (0.3% of their size, and 0.02 eV at most), and 4 vacancies' formation energies by 0.01 eV on average (0.3% of their size, and 0.02 eV at most). The search can miss a lower path or form. Of 53 routes that a test searched again, twice as hard and with other potentials, 4 ended with a saddle or a resting form over 0.1 eV lower, and 2 with one that much higher, by up to 23% of the barrier. ", "host": {"name": "Ti₃SiC₂", "structure": "layered MAX phase", "space_group": "P6_3/mmc (194)", "r²SCAN lattice constants, Å": [3.067, 3.067, 17.681], "r²SCAN bulk modulus, GPa": 193, "supercell": "192 sites, at least 12.27 Å from their images", "formation energy, eV per atom": {"r²SCAN": -0.97, "PBEsol": -0.93, "RPBE": -0.86, "optB86b-vdW": -0.93}, "r²SCAN mean Bader charges, e": {"Ti": 1.62, "Si": -1.04, "C": -1.92}}, "values": {"migration barrier, eV": {"r²SCAN": 0.2, "PBEsol": 0.2, "RPBE": 0.17, "optB86b-vdW": 0.18}, "solution energy, eV": {"r²SCAN": 0.38, "PBEsol": 0.51, "RPBE": 0.48, "optB86b-vdW": 0.62}, "highest saddle over the guest's own element, eV": {"r²SCAN": 0.58, "PBEsol": 0.71, "RPBE": 0.65, "optB86b-vdW": 0.8}, "directions": "That barrier is for travel within the (0 0 1) plane or any equivalent. No way in all three dimensions was established.", "agreement": "r²SCAN, PBEsol, RPBE and optB86b-vdW put the migration barrier from 0.17 to 0.20 eV, a spread of 15% of r²SCAN's value."}, "rates": {"about": "Each is log₁₀ of a rate in s⁻¹, as ν exp(−E/kT) with that functional's energy. ν is 1.9 THz, the frequency in a sine-shaped well of the limiting hop's r²SCAN height, length and mass. That leaves out the entropy and the number of equivalent hops, which can add two or more decades, and an error of 0.1 eV is 0.75 decades at 400 °C. Where the barrier is under a few kT, this law doesn't hold.", "one interstitial's passages over the highest saddle": {"100 °C": {"r²SCAN": 9.6, "PBEsol": 9.6, "RPBE": 10.0, "optB86b-vdW": 9.8}, "400 °C": {"r²SCAN": 10.8, "PBEsol": 10.8, "RPBE": 11.0, "optB86b-vdW": 10.9}, "800 °C": {"r²SCAN": 11.4, "PBEsol": 11.4, "RPBE": 11.5, "optB86b-vdW": 11.4}}}, "the lowest form, in r²SCAN": {"form": "The guest lies off the sites, 1.11 Å from the nearest. Empty or shared site: Si (1.1 Å from the guest). An atom of Si lies off the sites, 2.3 Å from the guest.", "guest's nearest atoms' distances, Å": {"Si": [2.3, 2.37, 2.51, 2.81], "Ti": [2.51, 2.51, 2.8, 2.81]}, "guest's Bader charge, e": -1.36, "guest's Bader volume, Å³": 19.6, "guest's moment, μB": 0.0, "relaxation volume, Å³": 13.7, "atoms around the guest (x y z from it, Å)": "Si 1.47 -1.76 0.00; Si -1.43 1.89 0.00; Si 1.87 1.67 0.00; Ti -1.30 -0.15 2.15; Ti -1.30 -0.15 -2.15; Ti 1.87 -0.18 -2.08; Ti 1.87 -0.18 2.08; Si -2.61 -1.04 0.00; Ti 0.28 2.45 -2.04; Ti 0.28 2.45 2.04; C 0.30 0.69 -3.17; C 0.30 0.69 3.17"}, "the highest saddle, in r²SCAN": {"on a hop in which": "the guest moves 1.57 Å", "guest's nearest atoms' distances, Å": {"Si": [2.24, 2.51, 2.51], "Ti": [2.47, 2.47]}, "guest's Bader charge, e": -1.41, "guest's Bader volume, Å³": 20.0, "guest's moment, μB": 0.0, "relaxation volume, Å³": 13.9, "atoms around the guest (x y z from it, Å)": "Si -1.94 1.12 0.00; Ti 1.02 -0.59 -2.17; Ti 1.02 -0.59 2.17; Si 1.01 -2.29 0.00; Si 2.49 0.27 0.00; Ti -2.13 -0.55 -2.04; Ti -0.59 2.12 -2.04; Ti -2.13 -0.55 2.04; Ti -0.59 2.12 2.04; Si -2.10 -2.41 0.00; Si 1.04 3.02 0.00"}, "path": {"about": "Energies here are r²SCAN's with the quicker settings, over form A, which is the lowest with the final ones. These hops can be repeated without end, and each round advances the guest by 2.66 Å along [1 2 0] on average.", "forms": {"A": {"energy, eV": 0.0, "form": "The guest lies off the sites, 1.11 Å from the nearest. Empty or shared site: Si (1.1 Å from the guest). An atom of Si lies off the sites, 2.3 Å from the guest."}, "B": {"energy, eV": 0.07, "form": "The guest lies off the sites, 1.75 Å from the nearest. Empty or shared sites: Si (1.7 Å from the guest), Si (1.8 Å from the guest). An atom of Si lies off the sites, 2.3 Å from the guest. An atom of Si lies off the sites, 2.3 Å from the guest."}}, "hops": [{"from": "A", "to": "B", "in which": "the guest moves 0.77 Å, an atom of Si moves 0.72 Å, an atom of Si moves 0.67 Å and an atom of Si moves 0.67 Å", "top, eV": 0.09}, {"from": "B", "to": "A", "in which": "the guest moves 0.77 Å, an atom of Si moves 0.72 Å, an atom of Si moves 0.67 Å and an atom of Si moves 0.67 Å", "top, eV": 0.09}, {"from": "A", "to": "A", "in which": "the guest moves 1.57 Å", "top, eV": 0.2}]}, "run_times": ["r²SCAN relaxation of the perfect supercell, in our DFT code (192 atoms): 189 s on 16 vCPUs (AMD EPYC).", "r²SCAN single points at the full cutoff, on the fine mesh with a search for lower electronic states, and on the coarse mesh, in our DFT code (192 atoms): 1,131 s on 32 vCPUs (AMD EPYC).", "single points in PBEsol, RPBE, optB86b-vdW, in our DFT code (192 atoms): 349 s on 8 vCPUs (AMD EPYC).", "relaxations of a reference crystal or molecule in each functional, in our DFT code, 10 runs (1 to 12 atoms): 4 to 38 s each on 8 vCPUs (AMD EPYC, Intel Xeon).", "a search for forms and paths with the learned potential PET-OMat-S 1.0, which only proposes structures (193 atoms): 2,085 s on 8 vCPUs (AMD EPYC).", "a stretch of the search for the lowest path, which is many r²SCAN relaxations and elastic bands, in our DFT code (193 atoms): 394 s on one H100.", "r²SCAN single points at the full cutoff, on the fine mesh with a search for lower electronic states, and on the coarse mesh, in our DFT code, 4 runs (193 atoms): 50 to 62 s each on one H100.", "single points in PBEsol, RPBE, optB86b-vdW, in our DFT code (193 atoms): 37 s on one H100."]}